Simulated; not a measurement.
{"subject": "Segregation of Zn to the (10-13)[1-210] symmetric tilt boundary of Ru (hcp)", "series": ["Guests at the (10-13)[1-210] symmetric tilt boundary of Ru (hcp), in which the guest changes", "Zn at the grain boundaries of Ru (hcp), in which the boundary changes", "Zn at the (10-13)[1-210] symmetric tilt boundary of hcp metals, in which the host changes"], "method": "Plane-wave PAW r²SCAN, at a cutoff of 450 eV, with no spin–orbit coupling, zero-point energy or entropy. The periodic cell has 132 sites and one guest for every 0.67 nm² of the boundary, 8.1 Å from its images. Its size is fixed, and its second boundary, whose atoms are held, is 13.5 Å away. The learned potential PET-MAD proposed forms at the boundary from 22 starts. r²SCAN relaxed 6 of those forms, mostly the likeliest to be lowest. The perfect crystal, in a cell of 96 sites, was searched likewise. The starts had the guest both on sites and in holes, and an atom that it replaces goes to the perfect crystal. A guest beside a vacancy wasn't tried, and a large one may lie lower there. Relaxations ran to 0.015 eV/Å, looser than the program's default, on 6 k-points with a Gaussian smearing of 0.25 eV. Each energy is a single point on 30 k-points, at a smearing of 0.15 eV, with a search for lower electronic states, extrapolated to no smearing. In those the program solves a few k-points and interpolates to the rest, which isn't its default, and the search's trials take a coarser mesh. The other cells' meshes are about as dense. The other methods are such single points on r²SCAN's lowest structures, scaled to their own volume of Ru: PBEsol (360 eV, lengths × 0.9954) and RPBE (360 eV, lengths × 1.0116). Neighbours are an element's atoms up to 1.25 times as far as its nearest. A segregation energy is a form's energy less that of the guest's lowest form in the perfect crystal, so a negative one means that the boundary binds it. Whether the guest would dissolve or precipitate isn't tested.", "known_errors": "In our tests on 14 cases in metals, twice the area moved the lowest segregation energy by 0.04 eV on average (6% of the mean size, and at most 0.20 eV), and the change in the work of separation by 0.05 eV on average (5% of the mean size, and at most 0.39 eV). Harder searches on other potentials found a form over 0.05 eV lower, in the bulk or at the boundary, in none of 40 random cases, and on the faces in 1 of 40.", "lab_check": "This sort missed its lab check, of segregation energies in metals. Differences between guests' enthalpies in one metal were off by 0.43 eV, or 139% of their measured size. The median of three of our higher-energy boundaries stood for a polycrystal. Ours is the lowest site's energy at 0 K, while a measurement is made hot, and averages over many sites.", "clean_boundary": {"method": "r²SCAN", "crystal": "hcp", "disorientation_deg": 62.47, "energy_J_m2": 0.772, "excess_volume_A": 0.11, "work_of_separation_J_m2": 5.85, "roomiest_hole_radius_A": 2.06, "roomiest_hole_radius_in_the_bulk_A": 1.89, "repeat_in_coincidence_cells": 1, "found_by": "A search of 1,768 trials on interatomic potentials, ranked by the learned PET-MAD, varied the grains' slide, the boundary's number of atoms and its repeat, at the crystal's composition. r²SCAN relaxed the lowest candidates, and this is the lowest of those that ended soundly, or the simplest that ties with it."}, "in_the_perfect_crystal": [{"form": "in place of Ru", "r²SCAN": {"site_without_the_guest": {"neighbours": "12 Ru at a mean 2.67 Å", "Voronoi_volume_A3": 13.5}, "guest_to_neighbours_A": {"Ru": [2.67, 2.67, 2.67, 2.67, 2.67, 2.67, 2.72, 2.72, 2.72, 2.72, 2.72, 2.72]}, "guest_Voronoi_volume_A3": 13.8, "largest_move_of_the_host_A": 0.03, "guest_Bader_charge_e": 0.32}}], "at_the_boundary": [{"form": "in place of Ru, 1.3 Å from the plane", "such_places_per_nm2": 9.0, "r²SCAN": {"site_without_the_guest": {"neighbours": "11 Ru at a mean 2.65 Å", "Voronoi_volume_A3": 13.8}, "guest_to_neighbours_A": {"Ru": [2.52, 2.6, 2.64, 2.64, 2.67, 2.67, 2.74, 2.75, 2.75, 2.75, 2.76]}, "guest_Voronoi_volume_A3": 14.3, "largest_move_of_the_host_A": 0.05}}, {"form": "in place of Ru, on the plane (the tightest site)", "such_places_per_nm2": 4.5, "r²SCAN": {"site_without_the_guest": {"neighbours": "12 Ru at a mean 2.67 Å", "Voronoi_volume_A3": 13.4}, "guest_to_neighbours_A": {"Ru": [2.62, 2.62, 2.67, 2.67, 2.67, 2.67, 2.7, 2.7, 2.7, 2.7, 2.78, 2.78]}, "guest_Voronoi_volume_A3": 13.7, "largest_move_of_the_host_A": 0.07, "guest_Bader_charge_e": 0.29}}, {"form": "in place of Ru, on the plane (the roomiest site)", "such_places_per_nm2": 4.5, "r²SCAN": {"site_without_the_guest": {"neighbours": "12 Ru at a mean 2.73 Å", "Voronoi_volume_A3": 14.6}, "guest_to_neighbours_A": {"Ru": [2.76, 2.76, 2.76, 2.76, 2.76, 2.76, 2.76, 2.76, 2.76, 2.76, 2.76, 2.76]}, "guest_Voronoi_volume_A3": 15.1, "largest_move_of_the_host_A": 0.06, "guest_Bader_charge_e": 0.33}}, {"form": "in place of Ru, 2.3 Å from the plane", "such_places_per_nm2": 9.0, "r²SCAN": {"site_without_the_guest": {"neighbours": "12 Ru at a mean 2.69 Å", "Voronoi_volume_A3": 13.7}, "guest_to_neighbours_A": {"Ru": [2.62, 2.67, 2.67, 2.72, 2.72, 2.72, 2.73, 2.73, 2.73, 2.74, 2.77, 2.77]}, "guest_Voronoi_volume_A3": 14.2, "largest_move_of_the_host_A": 0.06, "guest_Bader_charge_e": 0.3}}, {"form": "in place of Ru, 1.3 Å from the plane", "such_places_per_nm2": 9.0, "r²SCAN": {"site_without_the_guest": {"neighbours": "12 Ru at a mean 2.69 Å", "Voronoi_volume_A3": 13.7}, "guest_to_neighbours_A": {"Ru": [2.66, 2.67, 2.68, 2.69, 2.69, 2.69, 2.74, 2.74, 2.75, 2.76, 2.78, 2.78]}, "guest_Voronoi_volume_A3": 14.2, "largest_move_of_the_host_A": 0.08, "guest_Bader_charge_e": 0.32}}, {"form": "in place of Ru, 3.6 Å from the plane", "such_places_per_nm2": 9.0, "r²SCAN": {"site_without_the_guest": {"neighbours": "12 Ru at a mean 2.68 Å", "Voronoi_volume_A3": 13.6}, "guest_to_neighbours_A": {"Ru": [2.66, 2.66, 2.66, 2.68, 2.68, 2.69, 2.74, 2.74, 2.74, 2.74, 2.75, 2.75]}, "guest_Voronoi_volume_A3": 14.0, "largest_move_of_the_host_A": 0.04, "guest_Bader_charge_e": 0.3}}], "cohesion": {"method": "The cell is parted at the weakest cut that was found for the clean boundary (others may be as weak) by 13 Å of vacuum, with a dipole correction, and relaxed. The change in the work of separation is the guest's energy on the faces less that in its lowest form at the boundary (Rice and Wang's measure), so a positive one strengthens it and a negative one embrittles it. This is ideal brittle parting, with no plasticity, and it matters only as far as the guest gathers there. r²SCAN relaxed 3 of the potential's forms on the faces.", "lab_check": "This sort passed its lab check, of the sign of a guest's effect on cohesion in metals. Most of those measurements are loose, and the size of the change is unchecked.", "doubts": ["Some of these results are doubtful; see the notes after them."], "with_the_guest_in_its_lowest_form_on_or_just_under_either_face": {"form": "in place of Ru, in the outermost plane of a face", "r²SCAN": {"site_without_the_guest": {"neighbours": "7 Ru at a mean 2.61 Å"}, "guest_to_neighbours_A": {"Ru": [2.66, 2.66, 2.66, 2.66, 2.73, 2.73, 2.74]}, "largest_move_of_the_host_A": 0.05, "guest_Bader_charge_e": 0.2, "change_in_work_function_eV": -0.01, "segregation_energy_eV": -1.68}, "change_in_work_of_separation_eV_per_guest": {"r²SCAN": -1.03, "PBEsol": -1.13, "RPBE": -1.05}, "at_this_coverage": {"r²SCAN": {"J_m2": -0.25, "percent_of_the_clean_work": -4.2}}, "agreement": "The methods agree on the sign. In r²SCAN, PBEsol and RPBE it lowers the work of separation of the boundary. They span 0.10 eV, or 9% of the largest."}, "with_the_guest_left_where_that_cut_finds_it": {"form": "in place of Ru, 0.1 Å beyond the outermost plane of a face", "r²SCAN": {"site_without_the_guest": {"neighbours": "7 Ru at a mean 2.60 Å"}, "guest_to_neighbours_A": {"Ru": [2.66, 2.68, 2.68, 2.69, 2.69, 2.75, 2.75]}, "largest_move_of_the_host_A": 0.07, "guest_Bader_charge_e": 0.2, "change_in_work_function_eV": -0.02, "segregation_energy_eV": -1.61}, "change_in_work_of_separation_eV_per_guest": {"r²SCAN": -0.96, "PBEsol": -1.07, "RPBE": -0.99}, "at_this_coverage": {"r²SCAN": {"J_m2": -0.23, "percent_of_the_clean_work": -3.9}}, "agreement": "The methods agree on the sign. In r²SCAN, PBEsol and RPBE it lowers the work of this parting, which isn't the easiest. They span 0.11 eV, or 10% of the largest."}, "notes_on_the_results": {"doubts": ["In r²SCAN, on the faces, the cell without the guest is magnetic, which may be an artefact."]}}, "structure": {"about": "The lowest form at the boundary, relaxed in r²SCAN, in Å, from the guest outwards. The boundary is normal to z.", "cell": [[8.112, 0.0, 0.0], [4.056, 8.217, 0.0], [0.0, 0.0, 26.949]], "atoms": "Zn 0.00 0.00 0.00; Ru 0.00 0.05 2.51; Ru 0.00 -0.18 -2.60; Ru 1.37 -1.97 -1.11; Ru -1.37 -1.97 -1.11; Ru 1.36 1.83 -1.40; Ru -1.36 1.83 -1.40; Ru 0.00 -2.43 1.27; Ru 1.36 2.03 1.24; Ru -1.37 2.03 1.24; Ru -2.75 0.05 -0.02; Ru 2.75 0.05 -0.02; Ru 2.70 0.05 2.48; Ru -2.70 0.05 2.48; Ru 2.69 -0.20 -2.60; Ru -2.70 -0.20 -2.60; Ru 2.70 -2.42 1.23; Ru -2.71 -2.42 1.23; Ru 0.00 3.84 -0.09; Ru 0.00 2.25 -3.57; Ru 1.35 -1.96 3.55; Ru -1.35 -1.96 3.55; Ru 1.35 1.80 3.85; Ru -1.36 1.80 3.85; Ru 1.35 -2.20 -3.77; Ru -1.35 -2.20 -3.77; Ru 0.00 -3.96 -2.34; Ru 0.00 3.85 2.56; Ru -4.06 -1.96 -1.09; Ru 4.05 1.82 -1.39; Ru 4.06 2.02 1.23; Ru 2.70 3.86 -0.09; Ru 1.35 0.24 -4.81; Ru -1.35 0.24 -4.81; Ru 2.70 2.25 -3.59; Ru -2.70 2.25 -3.59; Ru 0.00 -0.22 5.06; Ru -2.69 -3.95 -2.35; Ru 2.70 3.85 2.55; Ru -4.06 -1.96 3.56; Ru 2.71 -0.21 5.07; Ru -2.71 -0.21 5.07; Ru 4.06 1.80 3.85; Ru -4.06 -2.20 -3.76; Ru 0.00 -3.98 4.80; Ru 0.00 -1.76 -6.01; Ru 4.06 0.24 -4.79; Ru 0.00 2.24 6.05; Ru 0.00 2.02 -6.20; Ru 1.35 4.03 -4.99; Ru -1.35 4.03 -4.99; Ru 5.40 3.86 -0.10; Ru 1.35 -2.21 6.23; Ru -1.35 -2.21 6.23; Ru -2.71 -3.98 4.81; Ru 2.70 -1.75 -6.02; Ru -2.70 -1.75 -6.02; Ru 2.70 2.24 6.05; Ru -2.70 2.24 6.05; Ru 2.70 2.02 -6.20; Ru -2.71 2.02 -6.20; Ru -5.42 -3.95 -2.35; Ru 5.41 3.85 2.55; Ru 1.35 0.23 7.26; Ru -1.35 0.23 7.26; Ru 1.35 0.02 -7.42; Ru -1.35 0.02 -7.42; Ru 4.06 4.02 -5.00; Ru -4.06 -2.21 6.23; Ru -5.41 -3.98 4.81; Ru -1.35 -3.75 -7.25; Ru 1.35 -3.75 -7.25; Ru 4.06 0.23 7.26; Ru 4.05 0.02 -7.42; Ru -1.35 4.01 7.46; Ru 1.35 4.01 7.46; Ru 0.00 -1.76 8.48; Ru 1.35 2.47 -8.40; Ru -1.35 2.48 -8.40; Ru 0.00 -1.99 -8.67; Ru 0.00 2.02 8.67; Ru 2.70 -1.76 8.48; Ru -2.71 -1.76 8.48; Ru -4.06 -3.76 -7.23; Ru 2.70 -1.99 -8.67; Ru -2.71 -1.99 -8.67; Ru 2.70 2.02 8.68; Ru -2.71 2.02 8.68; Ru 4.05 4.02 7.46; Ru 0.00 0.45 -9.62; Ru 4.06 2.47 -8.40; Ru 1.35 0.01 9.88; Ru -1.35 0.01 9.88; Ru 2.70 0.45 -9.62; Ru -2.71 0.45 -9.62; Ru 1.35 -3.75 9.71; Ru -1.35 -3.76 9.71; Ru 4.05 0.01 9.89; Ru 1.35 -4.01 -9.92; Ru -1.36 -4.01 -9.92; Ru 1.35 -1.61 -10.91; Ru -1.35 -1.61 -10.91; Ru -4.06 -3.75 9.71; Ru 1.35 2.47 10.87; Ru -1.35 2.47 10.87; Ru 1.35 2.20 -10.99; Ru -1.35 2.20 -10.99; Ru 0.00 -1.99 11.13; Ru -4.06 -4.01 -9.92; Ru 2.70 -1.99 11.13; Ru -2.71 -1.99 11.13; Ru -4.06 -1.61 -10.91; Ru 4.05 2.47 10.87; Ru 4.05 2.20 -10.99; Ru 0.00 0.45 12.09; Ru 0.00 0.23 -12.24; Ru 2.70 0.45 12.09; Ru -2.71 0.45 12.09; Ru 2.70 0.23 -12.24; Ru -2.71 0.23 -12.24; Ru 0.00 -3.54 -12.24; Ru -2.71 -3.54 -12.24; Ru 1.35 -4.01 12.38; Ru -1.36 -4.01 12.38; Ru 1.35 -1.61 13.38; Ru -1.35 -1.61 13.38; Ru -4.06 -4.01 12.38; Ru 1.35 2.20 13.45; Ru -1.35 2.20 13.45; Ru -5.41 -3.54 -12.24; Ru -4.06 -1.61 13.38; Ru 4.05 2.20 13.45"}, "run_times": ["relaxations with the learned potential PET-MAD, which propose the guest's sites, 3 runs (96 to 132 atoms): 115 to 134 s each on 16 vCPUs (AMD EPYC).", "r²SCAN relaxation, 12 runs (96 to 132 atoms): 79 to 702 s each on 8 vCPUs (AMD EPYC, Intel Xeon).", "r²SCAN single point, with a search for lower electronic states, in the DFT code, 2 runs (96 atoms): 659 to 870 s each on 8 vCPUs (AMD EPYC).", "PBEsol stresses of the perfect crystal, for its lattice, in the DFT code (2 atoms): 13 s on 16 vCPUs (AMD EPYC).", "PBEsol single point, with a search for lower electronic states, in the DFT code, 2 runs (96 atoms): 295 to 427 s each on 8 vCPUs (AMD EPYC).", "RPBE stresses of the perfect crystal, for its lattice, in the DFT code (2 atoms): 13 s on 16 vCPUs (AMD EPYC).", "RPBE single point, with a search for lower electronic states, in the DFT code, 2 runs (96 atoms): 255 to 439 s each on 8 vCPUs (AMD EPYC).", "r²SCAN single point, with a search for lower electronic states, in the DFT code, 7 runs (132 atoms): 743 to 1,760 s each on 16 vCPUs (AMD EPYC, Intel Xeon).", "PBEsol single point, with a search for lower electronic states, in the DFT code (132 atoms): 1,033 s on 16 vCPUs (Intel Xeon).", "PBEsol single point, with a search for lower electronic states, in the DFT code, 2 runs (132 atoms): 26 to 39 s each on one H200.", "RPBE single point, with a search for lower electronic states, in the DFT code (132 atoms): 550 s on 16 vCPUs (Intel Xeon).", "RPBE single point, with a search for lower electronic states, in the DFT code, 2 runs (132 atoms): 26 to 37 s each on one H200.", "r²SCAN relaxation, 3 runs (132 to 133 atoms): 235 to 524 s each on 16 vCPUs (AMD EPYC, Intel Xeon).", "r²SCAN relaxation (132 atoms): 20 s on one H100.", "r²SCAN single point, with a search for lower electronic states, in the DFT code (132 atoms): 282 s on one H200.", "r²SCAN single point, with a search for lower electronic states, in the DFT code, 2 runs (132 atoms): 150 to 261 s each on one H100.", "PBEsol single point, with a search for lower electronic states, in the DFT code, 2 runs (132 atoms): 47 to 51 s each on one H100.", "RPBE single point, with a search for lower electronic states, in the DFT code, 2 runs (132 atoms): 41 to 48 s each on one H100."]}